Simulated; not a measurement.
{"material": "P6₃/mmc Co(0001) on Pmc2₁ InGaN₂(010) [wurtzite (10-10)]", "family": "metals on semiconductors and insulators", "design": {"substrate": "InGaN2", "film": "Co", "fit": 1}, "method": "One abrupt interface between two stoichiometric slabs in vacuum, at 0 K, with the film strained to the substrate. Indices are on the axes of each space group's standard setting. Each crystal was relaxed beforehand in r²SCAN+rVV10 in VASP. The learned potential PET-MAD ranked its faces and endings, and with D3 chose the arrangement, and but for magnetic metals and some other magnets set the film's thinning and inner displacements and each slab's far face, which DFT holds as they are. r²SCAN+rVV10 in our DFT code (PAW, 480 eV, dipole correction) relaxed up to 6 Å on each side of the interface, and the same atoms of each slab alone, for up to three pairs of endings. The values are those of the pair with the highest work of separation less the cost of its two cuts, which is the potential's less what the bare slabs gain in DFT. Band edges are those of the unstrained bulk crystals in HSE06, plus any spin–orbit shift from r²SCAN in VASP, lined up by the atoms' potentials in each slab's middle, and followed to the interface along any field there.", "check_against_measurements": {"summary": "The barriers were compared with published measurements on 249 pairs, whatever face was measured and with a pair's two barriers related by its measured gap, and were 0.45 eV off for electrons and 0.53 for holes (root mean square), with the largest misses on wide gaps. Their differences between two substrates under one metal beat predicting none, though for electrons only narrowly without the gaps of over 5 eV, but those between two metals on one substrate didn't: they were 0.44 eV off against 0.38, though 70% of those measured at 0.2 eV or more had the right sign. The works were compared with those of 62 pairs, mostly from liquid drops on ceramics or glass and then raised by 28% (the median by which the solid metals' calculated surface energies exceed their liquids' measured surface tensions), and were 0.76 J/m² too high on average, most of all on nitrides, SiC and diamond, and their differences were worse than predicting none (1.04 against 0.54 J/m²). The dipole is unchecked. Where two metals' barriers were calculated to differ by 0.65 eV or more, the measured difference was typically a third of that, so a ranking of metals is the calculation's, and may not hold in real contacts. The 25 electron barriers that were calculated at 0.6 eV or less, with 1.5 eV or more for holes, were 0.5 eV too low on average. About a fifth of the library was added after this comparison: most of its magnets, ordered alloys and semimetals, every crystal of over 24 atoms, and those with Pr, Nd or a noble gas. Eleven electron barriers with those metals, seven of them Cr's, were then 0.77 eV off, or 0.43 without Cr on BN, which was 2.2 eV too low. Three more were stopped unfinished.", "properties": {"electron barrier": {"bar": "missed, with an error in a change of substrate of 0.63 eV, against a bar of 0.40 and 1.31 for predicting no change", "least_change_taken_as_resolved": "0.65 eV"}, "hole barrier": {"bar": "missed, with an error in a change of substrate of 0.80 eV, against a bar of 0.40 and 1.71 for predicting no change", "least_change_taken_as_resolved": "0.8 eV"}}, "failed": {"a barrier's change between two metals on one substrate": "an error of 0.44 eV, against a bar of 0.40 and 0.38 for predicting no change", "work of separation": "an error in a change of 1.04 J/m², against a bar of 0.45 and 0.54 for predicting no change"}}, "warnings": ["InGaN₂ is a small ordered cell, which stands for a crystal whose mixed atoms are usually disordered. Its gap and band edges may differ from a random one's by a few tenths of an eV.", "Nothing tests whether the two crystals would react, or whether this interface could be grown. Other faces, endings or oxygen contents can give very different values."], "caution": "Some of these results are doubtful; see the notes after them.", "substrate": {"formula": "InGaN2", "space_group": "Pmc2_1", "lattice_lengths_A": [3.341, 5.848, 5.45], "face": "(010)", "cells_in_the_ending": 1, "outer_planes_before_relaxing": "InN, GaN at 1.0 Å, GaN at 2.8 Å", "hse06_gap_eV": 1.59, "r2scan_rvv10_gap_without_spin_orbit_coupling_eV": 0.82, "spin_orbit_coupling_included": true, "bare_ionisation_energy_eV": 5.82, "bare_electron_affinity_eV": 4.23}, "film": {"formula": "Co", "space_group": "P6_3/mmc", "lattice_lengths_A": [2.466, 2.466, 4.003], "face": "(0001)", "cells_in_the_ending": 1, "outer_planes_before_relaxing": "Co, Co at 2.0 Å", "note": "The lattice lengths are the unstrained crystal's, and the bare levels the strained film's.", "bare_work_function_eV": 5.11}, "fit": "7 cells of Co(0001) on 2 of InGaN₂(010), with [1-540] along [10-1], in 36.4 Å² and 106 atoms; the film is strained by +2.4% and −3.6% in the plane and +0.6% along its normal", "values": {"electron_barrier_eV": -0.01, "hole_barrier_eV": 1.6, "work_of_separation_J_per_m2": 2.5, "shortest_distance_across_A": 2.07, "interface_dipole_eV": 0.89}, "standard_errors": {"work_of_separation_J_per_m2": 0.03, "electron_barrier_eV": 0.23, "hole_barrier_eV": 0.23, "interface_dipole_eV": 0.32, "shortest_distance_across_A": 0.02}, "definitions": {"electron_barrier_eV": "The substrate's conduction edge less the Fermi level.", "hole_barrier_eV": "The Fermi level less the substrate's valence edge.", "work_of_separation_J_per_m2": "The energy to part the interface into two relaxed slabs, with the film still strained.", "shortest_distance_across_A": "The shortest distance between an atom of the substrate and one of the film.", "interface_dipole_eV": "How far joining raises the film's levels against the substrate's, from where a common vacuum level puts them.", "standard_errors": "Rough allowances for tied endings, a field in a slab, charge in r²SCAN's bands or a semimetal's gap on the k-mesh. They aren't statistical, and leave out the method's own error."}, "search": ["the learned potential PET-MAD, with D3's dispersion, relaxed 32 placings of 2 pairs of endings, and has a work of separation of 2.67 J/m² for this one", "InGaN₂ ends, before relaxing and in one cell of its face, in InN, GaN at 1.0 Å, GaN at 2.8 Å", "Co ends, before relaxing and in one cell of its face, in Co, Co at 2.0 Å", "InGaN₂'s indices are on its ordered cell's axes, and its (010) is the (10-10) face of its parent wurtzite", "the potential has no spin, and was given Ni in place of Co", "in the search, ferromagnetic Co kept its bulk's structure throughout"], "other_endings": ["in the same DFT with InGaN₂ ending in GaN, InN at 1.0 Å, which ranks 0.11 J/m² behind: electron barrier −0.25 eV, hole barrier 1.84 eV, dipole +0.39 eV and work of separation 2.43 J/m² (its joined cell's furthest atom, of N, moved 0.21 Å; less sure, for charge in r²SCAN's own bands and a negative barrier)", "another pair of endings ties with the first, in this ranking or in the potential's alone, so its values could have come first"], "bonding": "shortest distance across 2.07 Å (Co–N, the film's atom first); contacts within 1.17 times their covalent radii and 0.7 Å of both atoms' shortest: Co–N 8.2 per nm² at 2.07–2.28 Å, Co–In 16.5 per nm² at 2.53–2.94 Å, Co–Ga 2.7 per nm² at 2.81 Å", "structure": {"cell_A": [[3.341, 5.45, 0.0], [-3.341, 5.45, 0.0], [0.0, 0.0, 48.0]], "symbols": "In N Ga N N Ga N In In N Ga N N Ga N In In N Ga N N Ga N In In N Ga N N Ga N In In N Ga N N Ga N In In N Ga N N Ga N In In N Ga N N Ga N In In N Ga N N Ga N In Co Co Co Co Co Co Co Co Co Co Co Co Co Co Co Co Co Co Co Co Co Co Co Co Co Co Co Co Co Co Co Co Co Co Co Co Co Co Co Co Co Co", "substrate_atoms": 64, "positions_from_the_learned_potential_A": [[-0.0, 5.25, 7.55], [0.0, 3.22, 7.33], [-1.67, 8.16, 8.17], [-1.67, 6.23, 8.37], [1.67, 3.5, 10.02], [1.67, 5.43, 10.19], [0.0, 0.57, 11.04], [0.0, 2.74, 11.09], [-0.0, 5.45, 13.13], [-0.0, 3.28, 13.19], [-1.67, 8.17, 14.1], [-1.67, 6.22, 14.2], [1.67, 3.5, 15.88], [1.67, 5.44, 15.98], [-0.0, 0.55, 16.88], [-0.0, 2.72, 16.95], [-0.0, 5.45, 18.97], [-0.0, 3.28, 19.04], [-1.67, 8.17, 19.95], [-1.67, 6.22, 20.05], [1.67, 3.5, 21.73], [1.67, 5.44, 21.82], [-0.0, 0.55, 22.73], [-0.0, 2.72, 22.8], [0.0, 5.48, 24.86], [-0.0, 3.31, 24.85], [1.66, 2.73, 25.7], [-1.69, 6.25, 25.99], [1.68, 3.59, 27.4], [1.69, 5.49, 27.76], [-0.06, 0.53, 28.99], [0.03, 2.86, 28.47], [-0.0, 10.7, 7.55], [0.0, 8.67, 7.33], [1.67, 8.16, 8.17], [1.67, 6.23, 8.37], [-1.67, 3.5, 10.02], [-1.67, 5.43, 10.19], [0.0, 6.02, 11.04], [0.0, 8.19, 11.09], [0.0, 10.9, 13.13], [-0.0, 8.73, 13.19], [1.67, 8.17, 14.1], [1.67, 6.22, 14.2], [-1.67, 3.5, 15.88], [-1.67, 5.44, 15.98], [-0.0, 6.0, 16.88], [0.0, 8.17, 16.95], [0.0, 10.9, 18.97], [-0.0, 8.73, 19.04], [1.67, 8.17, 19.95], [1.67, 6.22, 20.05], [-1.67, 3.5, 21.73], [-1.67, 5.44, 21.82], [-0.0, 6.0, 22.73], [0.0, 8.17, 22.8], [0.0, 0.01, 24.84], [-0.0, 8.74, 24.85], [-1.67, 2.75, 25.72], [1.69, 6.26, 25.96], [-1.7, 3.56, 27.46], [-1.67, 5.46, 27.81], [0.04, 5.97, 28.71], [-0.05, 8.17, 28.45], [-0.12, 7.8, 40.67], [-1.56, 8.05, 38.66], [-0.12, 7.8, 36.64], [-1.56, 8.05, 34.63], [-0.12, 7.8, 32.62], [-1.56, 8.05, 30.6], [1.79, 6.24, 40.67], [0.35, 6.5, 38.66], [1.79, 6.24, 36.64], [0.35, 6.5, 34.63], [1.79, 6.24, 32.62], [0.35, 6.5, 30.6], [-0.6, 5.46, 40.67], [-2.03, 5.72, 38.66], [-0.6, 5.46, 36.64], [-2.03, 5.72, 34.63], [-0.6, 5.46, 32.62], [-2.03, 5.72, 30.6], [1.31, 3.9, 40.67], [-0.12, 4.16, 38.66], [1.31, 3.9, 36.64], [-0.12, 4.16, 34.63], [1.31, 3.9, 32.62], [-0.12, 4.16, 30.6], [-1.08, 3.12, 40.67], [0.83, 8.83, 38.66], [-1.08, 3.12, 36.64], [0.83, 8.83, 34.63], [-1.08, 3.12, 32.62], [0.83, 8.83, 30.6], [0.83, 1.57, 40.67], [-0.6, 1.83, 38.66], [0.83, 1.57, 36.64], [-0.6, 1.83, 34.63], [0.83, 1.57, 32.62], [-0.6, 1.83, 30.6], [0.35, 10.13, 40.67], [2.26, 4.94, 38.66], [0.35, 10.13, 36.64], [2.26, 4.94, 34.63], [0.35, 10.13, 32.62], [2.26, 4.94, 30.6]], "relaxed_positions_A": [[-0.0, 5.25, 7.55], [0.0, 3.22, 7.33], [-1.67, 8.16, 8.17], [-1.67, 6.23, 8.37], [1.67, 3.5, 10.02], [1.67, 5.43, 10.19], [0.0, 0.57, 11.04], [0.0, 2.74, 11.09], [0.0, 5.45, 13.13], [0.0, 3.28, 13.19], [-1.67, 8.17, 14.1], [-1.67, 6.22, 14.2], [1.67, 3.5, 15.88], [1.67, 5.44, 15.98], [0.0, 0.55, 16.88], [0.0, 2.72, 16.95], [0.0, 5.45, 18.97], [0.0, 3.28, 19.04], [-1.67, 8.17, 19.95], [-1.67, 6.22, 20.05], [1.67, 3.5, 21.73], [1.67, 5.44, 21.82], [0.0, 0.55, 22.73], [0.0, 2.72, 22.8], [-0.01, 5.45, 24.84], [-0.02, 3.28, 24.86], [1.66, 2.71, 25.72], [-1.69, 6.22, 25.92], [1.66, 3.51, 27.44], [1.65, 5.44, 27.73], [-0.02, 0.52, 28.76], [-0.01, 2.79, 28.54], [-0.0, 10.7, 7.55], [0.0, 8.67, 7.33], [1.67, 8.16, 8.17], [1.67, 6.23, 8.37], [-1.67, 3.5, 10.02], [-1.67, 5.43, 10.19], [0.0, 6.02, 11.04], [0.0, 8.19, 11.09], [0.0, 10.9, 13.13], [0.0, 8.73, 13.19], [1.67, 8.17, 14.1], [1.67, 6.22, 14.2], [-1.67, 3.5, 15.88], [-1.67, 5.44, 15.98], [0.0, 6.0, 16.88], [0.0, 8.17, 16.95], [0.0, 10.9, 18.97], [0.0, 8.73, 19.04], [1.67, 8.17, 19.95], [1.67, 6.22, 20.05], [-1.67, 3.5, 21.73], [-1.67, 5.44, 21.82], [0.0, 6.0, 22.73], [0.0, 8.17, 22.8], [-0.02, -0.01, 24.83], [-0.01, 8.72, 24.85], [-1.69, 2.71, 25.74], [1.67, 6.22, 25.94], [-1.71, 3.51, 27.47], [-1.69, 5.43, 27.7], [-0.03, 5.94, 28.66], [-0.04, 8.21, 28.56], [-0.13, 7.84, 40.74], [-1.56, 8.1, 38.73], [-0.13, 7.84, 36.71], [-1.52, 8.05, 34.73], [-0.14, 7.88, 32.74], [-1.51, 8.15, 30.84], [1.78, 6.28, 40.74], [0.35, 6.54, 38.73], [1.78, 6.28, 36.71], [0.4, 6.49, 34.73], [1.71, 6.31, 32.64], [0.33, 6.53, 30.62], [-0.61, 5.5, 40.74], [-2.04, 5.76, 38.73], [-0.61, 5.5, 36.71], [-1.98, 5.7, 34.73], [-0.66, 5.57, 32.64], [-2.06, 5.78, 30.46], [1.3, 3.94, 40.74], [-0.13, 4.2, 38.73], [1.3, 3.94, 36.71], [-0.07, 4.16, 34.75], [1.28, 4.02, 32.71], [-0.08, 4.25, 30.74], [-1.08, 3.17, 40.74], [0.82, 8.88, 38.73], [-1.08, 3.17, 36.71], [0.87, 8.83, 34.73], [-1.07, 3.22, 32.76], [0.94, 8.84, 30.87], [0.82, 1.61, 40.74], [-0.61, 1.87, 38.73], [0.82, 1.61, 36.71], [-0.56, 1.81, 34.72], [0.81, 1.63, 32.7], [-0.56, 1.84, 30.83], [0.35, 10.17, 40.74], [2.26, 4.98, 38.73], [0.35, 10.17, 36.71], [2.32, 4.93, 34.73], [0.31, 10.25, 32.63], [2.37, 4.97, 30.59]], "largest_force_eV_per_A": 0.056}, "notes_on_the_results": {"known_limit": "Under InGaN₂(010), the ordered cell's planes have unlike shares of its two mixed elements, where a random alloy's are alike. So the bare levels and the values there belong to that ordering and ending, and needn't be the alloy's. Against measurements of liquid metals on crystals with a gap, this method's works of separation did worse than predicting no change. They are those of ideal, clean faces, and can be many times the measured ones, above all on diamond, SiC and nitrides.", "warnings": ["The Fermi level has reached r²SCAN's own conduction band, whose carriers hold it back, so the barriers are less sure. The edges are read just behind the relaxed atoms.", "A negative barrier's size isn't reliable, since the edges were corrected after the charge had settled, and the k-mesh misses the band's extremum. It means that there is little or no barrier, and that the other is about the gap."]}, "run_times": ["structure search with the learned potential PET-MAD and D3 (106 atoms): 233 s on 16 vCPUs (AMD EPYC).", "r²SCAN+rVV10 potentials and edges of a bulk crystal in our DFT code (8 atoms): 4 s on 16 vCPUs (AMD EPYC).", "HSE06 band edges of a bulk crystal in our DFT code (8 atoms): 22 s on 16 vCPUs (AMD EPYC).", "r²SCAN+rVV10 relaxation of a slab in our DFT code, 5 runs (42 to 106 atoms): 56 to 1,558 s each on 16 vCPUs (AMD EPYC).", "r²SCAN+rVV10 single point of a slab in our DFT code, 2 runs (106 atoms): 312 to 433 s each on 60 vCPUs (AMD EPYC, Intel Xeon).", "r²SCAN+rVV10 single point of a slab in our DFT code, 3 runs (42 to 64 atoms): 79 to 154 s each on 16 vCPUs (AMD EPYC)."]}